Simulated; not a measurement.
{"material": "R-3m Ba₃As₂O₈(0001) on P6₃mc ZnO(11-20)", "family": "junctions of semiconductors and insulators", "design": {"substrate": "ZnO", "film": "Ba3As2O8", "fit": 1}, "method": "One abrupt interface between two stoichiometric slabs in vacuum, at 0 K, with the film strained to the substrate. Indices are on the axes of each space group's standard setting. Each crystal was relaxed beforehand in r²SCAN+rVV10 in VASP. The learned potential PET-MAD ranked its faces and endings, and with D3 chose the arrangement, and but for magnetic metals and some other magnets set the film's thinning and inner displacements and each slab's far face, which DFT holds as they are. r²SCAN+rVV10 in our DFT code (PAW, 480 eV, dipole correction) relaxed up to 6 Å on each side of the interface, and the same atoms of each slab alone, for up to three pairs of endings. The values are those of the pair with the highest work of separation less the cost of its two cuts, which is the potential's less what the bare slabs gain in DFT. Band edges are those of the unstrained bulk crystals in HSE06, plus any spin–orbit shift from r²SCAN in VASP, lined up by the atoms' potentials in each slab's middle, and followed to the interface along any field there.", "check_against_measurements": {"summary": "The valence offsets were compared with published measurements on 103 pairs, whatever face was measured, and the conduction offsets on 40, many of them derived from measured gaps. They were 0.91 and 0.93 eV off (root mean square). Half of the valence offsets were within 0.38 eV, but 19 missed by over 1 eV, and the worst by 3.9 eV. Sorted afterwards, those with a face that is said to be made neutral by a partly filled plane, or with a warning of a field, did no better than predicting no change, and those with a gap of over 6 eV were about 1.2 eV off. The work and the dipole are unchecked. About a fifth of the library was added after this comparison: most of its magnets, ordered alloys and semimetals, every crystal of over 24 atoms, and those with Pr, Nd or a noble gas.", "properties": {"valence offset": {"bar": "missed, with a mean error in a change of 0.92 eV, against a bar of 0.35 and 1.76 for predicting no change", "least_change_taken_as_resolved": "0.95 eV"}, "conduction offset": {"bar": "missed, with a mean error in a change of 0.70 eV, against a bar of 0.35 and 1.42 for predicting no change", "least_change_taken_as_resolved": "0.95 eV"}}}, "known_limit": "Our DFT code often warns that a k-mesh, which is shifted off Γ, lacks the crystal's symmetry. For 107 bulk crystals with that warning, the HSE06 gaps were within 0.1 eV of VASP's. Its effect on the slabs is untested.", "warnings": ["Nothing tests how far the two crystals would react in time, or whether this interface could be grown. Other faces, endings or oxygen contents can give very different values."], "substrate": {"formula": "ZnO", "space_group": "P6_3mc", "lattice_lengths_A": [3.232, 3.232, 5.202], "face": "(11-20)", "cells_in_the_ending": 1, "outer_planes_before_relaxing": "Zn₂O₂, Zn₂O₂ at 1.6 Å", "on_the_relaxed_bare_face": "each element's outermost atom lies at a depth of 0.0 Å for O and 0.2 Å for Zn", "hse06_gap_eV": 2.52, "r2scan_rvv10_gap_without_spin_orbit_coupling_eV": 1.19, "spin_orbit_coupling_included": true, "bare_ionisation_energy_eV": 7.15, "bare_electron_affinity_eV": 4.63}, "film": {"formula": "Ba3As2O8", "space_group": "R-3m", "lattice_lengths_A": [5.752, 5.752, 21.204], "face": "(0001)", "cells_in_the_ending": 1, "outer_planes_before_relaxing": "Ba, O₃ at 0.6 Å, As at 1.1 Å, BaO₂ at 2.7 Å", "on_the_relaxed_bare_face": "each element's outermost atom lies at a depth of 0.0 Å for Ba, 0.3 Å for O and 1.0 Å for As", "note": "The lattice lengths are the unstrained crystal's, and the bare levels the strained film's.", "hse06_gap_eV": 6.27, "r2scan_rvv10_gap_without_spin_orbit_coupling_eV": 5.1, "spin_orbit_coupling_included": true, "bare_ionisation_energy_eV": 5.77, "bare_electron_affinity_eV": -0.5}, "fit": "2 cells of Ba₃As₂O₈(0001) on 2 of ZnO(11-20), with [1-210] along [1-100], in 58.2 Å² and 190 atoms; the film is strained by +4.4% and −2.7% in the plane and −0.2% along its normal", "values": {"valence_offset_eV": -0.52, "conduction_offset_eV": 3.23, "work_of_separation_J_per_m2": 0.77, "shortest_distance_across_A": 2.04, "interface_dipole_eV": -1.9, "alignment": "straddling (type I), with the lower conduction edge in ZnO and the higher valence edge in ZnO"}, "standard_errors": {}, "definitions": {"valence_offset_eV": "The film's valence edge less the substrate's.", "conduction_offset_eV": "The film's conduction edge less the substrate's.", "work_of_separation_J_per_m2": "The energy to part the interface into two relaxed slabs, with the film still strained.", "shortest_distance_across_A": "The shortest distance between an atom of the substrate and one of the film.", "interface_dipole_eV": "How far joining raises the film's levels against the substrate's, from where a common vacuum level puts them."}, "search": ["the learned potential PET-MAD, with D3's dispersion, relaxed 32 placings, and has a work of separation of 0.80 J/m² for this one", "ZnO ends, before relaxing and in one cell of its face, in Zn₂O₂, Zn₂O₂ at 1.6 Å", "Ba₃As₂O₈ ends, before relaxing and in one cell of its face, in Ba, O₃ at 0.6 Å, As at 1.1 Å, BaO₂ at 2.7 Å"], "other_endings": [], "bonding": "shortest distance across 2.04 Å (O–Zn, the film's atom first); contacts within 1.17 times their covalent radii and 0.7 Å of both atoms' shortest: O–Zn 3.4 per nm² at 2.04–2.06 Å, Ba–O 6.9 per nm² at 2.67–3.25 Å, Ba–Zn 1.7 per nm² at 3.03 Å", "structure": {"cell_A": [[0.0, 5.598, 0.0], [-10.404, 0.0, 0.0], [0.0, 0.0, 56.0]], "symbols": "Zn Zn O O Zn Zn O O Zn Zn O O Zn Zn O O Zn Zn O O Zn Zn O O Zn Zn O O Zn Zn O O Zn Zn O O Zn Zn O O Zn Zn O O Zn Zn O O Zn Zn O O Zn Zn O O Zn Zn O O Zn Zn O O Zn Zn O O Zn Zn O O Zn Zn O O Zn Zn O O Zn Zn O O Zn Zn O O Zn Zn O O Zn Zn O O Zn Zn O O Zn Zn O O Zn Zn O O Zn Zn O O Ba O O O As O Ba O As O O O Ba Ba O O O As O Ba O As O O O Ba Ba O O O As O Ba O As O O O Ba Ba O O O As O Ba O As O O O Ba Ba O O O As O Ba O As O O O Ba Ba O O O As O Ba O As O O O Ba", "substrate_atoms": 112, "positions_from_the_learned_potential_A": [[-5.34, 0.71, 7.08], [-2.74, 4.9, 7.08], [-1.96, 0.98, 6.83], [-4.56, 4.63, 6.84], [-5.2, 3.69, 8.4], [-2.6, 1.91, 8.4], [-1.97, 3.76, 8.45], [-4.57, 1.84, 8.45], [-5.21, 0.92, 10.08], [-2.61, 4.68, 10.09], [-1.98, 0.95, 10.05], [-4.58, 4.65, 10.05], [-5.2, 3.73, 11.67], [-2.6, 1.87, 11.67], [-1.97, 3.73, 11.67], [-4.57, 1.87, 11.67], [-5.2, 0.93, 13.29], [-2.6, 4.66, 13.29], [-1.97, 0.93, 13.29], [-4.57, 4.66, 13.29], [-5.2, 3.73, 14.91], [-2.6, 1.87, 14.91], [-1.97, 3.73, 14.91], [-4.57, 1.87, 14.91], [-5.2, 0.93, 16.52], [-2.6, 4.66, 16.52], [-1.97, 0.93, 16.52], [-4.57, 4.66, 16.52], [-5.2, 3.73, 18.14], [-2.6, 1.87, 18.14], [-1.97, 3.73, 18.14], [-4.57, 1.87, 18.14], [-5.2, 0.93, 19.75], [-2.6, 4.66, 19.75], [-1.97, 0.93, 19.75], [-4.57, 4.66, 19.75], [-5.2, 3.73, 21.37], [-2.6, 1.87, 21.37], [-1.97, 3.73, 21.37], [-4.57, 1.87, 21.37], [-5.21, 0.96, 22.98], [-2.56, 4.69, 22.99], [-1.98, 0.97, 23.02], [-4.54, 4.72, 22.9], [-5.22, 3.73, 24.39], [-2.61, 1.88, 24.67], [-1.96, 3.75, 24.6], [-4.59, 1.9, 24.58], [-5.23, 0.92, 26.21], [-2.53, 4.72, 26.25], [-1.99, 1.02, 26.35], [-4.48, 4.76, 25.96], [-5.37, 3.53, 27.03], [-2.7, 2.05, 27.96], [-1.87, 3.81, 27.8], [-4.59, 1.96, 27.71], [-0.14, 0.71, 7.08], [-7.94, 4.9, 7.08], [-7.16, 0.98, 6.83], [-9.76, 4.63, 6.84], [-0.0, 3.69, 8.4], [-7.8, 1.91, 8.4], [-7.17, 3.76, 8.45], [-9.77, 1.84, 8.45], [-0.01, 0.92, 10.08], [-7.81, 4.68, 10.09], [-7.19, 0.95, 10.05], [-9.79, 4.65, 10.05], [-10.4, 3.73, 11.67], [-7.8, 1.87, 11.67], [-7.18, 3.73, 11.67], [-9.78, 1.87, 11.67], [-10.4, 0.93, 13.29], [-7.8, 4.66, 13.29], [-7.18, 0.93, 13.29], [-9.78, 4.66, 13.29], [-10.4, 3.73, 14.91], [-7.8, 1.87, 14.91], [-7.18, 3.73, 14.91], [-9.78, 1.87, 14.91], [-10.4, 0.93, 16.52], [-7.8, 4.66, 16.52], [-7.18, 0.93, 16.52], [-9.78, 4.66, 16.52], [-10.4, 3.73, 18.14], [-7.8, 1.87, 18.14], [-7.18, 3.73, 18.14], [-9.78, 1.87, 18.14], [-10.4, 0.93, 19.75], [-7.8, 4.66, 19.75], [-7.18, 0.93, 19.75], [-9.78, 4.66, 19.75], [-10.4, 3.73, 21.37], [-7.8, 1.87, 21.37], [-7.18, 3.73, 21.37], [-9.78, 1.87, 21.37], [-0.01, 0.92, 22.97], [-7.8, 4.66, 22.99], [-7.19, 0.94, 23.01], [-9.77, 4.66, 22.98], [-10.4, 3.66, 24.53], [-7.79, 1.83, 24.68], [-7.18, 3.71, 24.61], [-9.78, 1.8, 24.61], [-0.03, 0.78, 26.16], [-7.83, 4.63, 26.29], [-7.2, 0.88, 26.32], [-9.78, 4.53, 26.21], [-0.12, 3.25, 27.48], [-7.87, 1.82, 28.0], [-7.09, 3.58, 27.74], [-9.77, 1.6, 27.79], [-3.76, 0.2, 49.17], [-1.24, 4.37, 48.78], [-1.26, 1.62, 48.76], [-3.63, 3.0, 48.65], [-2.01, 3.0, 48.14], [-3.82, 0.19, 46.73], [-0.31, 0.19, 46.66], [-1.9, 3.01, 46.45], [-3.76, 0.19, 45.04], [-9.78, 1.63, 44.47], [-9.72, 4.37, 44.46], [-2.14, 0.22, 44.52], [-2.03, 2.99, 43.91], [-0.26, 0.2, 42.27], [-2.91, 1.57, 41.71], [-2.97, 4.42, 41.72], [-0.15, 2.97, 41.66], [-3.73, 0.2, 41.11], [-0.35, 0.18, 39.7], [-2.01, 3.0, 39.56], [-8.88, 3.01, 39.42], [-0.29, 0.19, 38.01], [-1.11, 4.42, 37.41], [-1.05, 1.57, 37.4], [-9.08, 0.22, 37.47], [-3.77, 0.2, 36.85], [-2.0, 3.0, 35.22], [-9.88, 1.56, 34.67], [-9.83, 4.4, 34.67], [-1.86, 0.13, 34.59], [-0.24, 0.17, 34.07], [-2.09, 2.6, 32.59], [-3.69, 0.31, 32.49], [-0.15, 0.14, 32.39], [-1.94, 2.97, 30.94], [-2.64, 1.7, 30.0], [-2.75, 4.39, 30.59], [-0.31, 3.02, 30.47], [-0.25, 0.12, 29.83], [-8.96, 3.0, 49.17], [-6.45, 1.57, 48.78], [-6.46, 4.42, 48.76], [-8.83, 0.2, 48.65], [-7.21, 0.2, 48.14], [-9.02, 2.99, 46.73], [-5.51, 2.99, 46.66], [-7.1, 0.21, 46.45], [-8.96, 2.99, 45.04], [-4.58, 4.42, 44.47], [-4.52, 1.57, 44.46], [-7.34, 3.02, 44.52], [-7.23, 0.2, 43.91], [-5.46, 3.0, 42.27], [-8.11, 4.37, 41.71], [-8.17, 1.62, 41.72], [-5.35, 0.17, 41.66], [-8.94, 3.0, 41.11], [-5.55, 2.98, 39.7], [-7.22, 0.2, 39.56], [-3.68, 0.21, 39.42], [-5.49, 2.99, 38.01], [-6.32, 1.63, 37.41], [-6.26, 4.37, 37.4], [-3.87, 3.02, 37.47], [-8.97, 2.99, 36.85], [-7.2, 0.2, 35.22], [-4.65, 4.43, 34.69], [-4.64, 1.66, 34.75], [-7.07, 3.06, 34.64], [-5.43, 3.03, 34.15], [-7.39, 0.6, 32.61], [-8.94, 2.93, 32.48], [-5.32, 3.0, 32.48], [-7.18, 0.25, 30.97], [-7.97, 4.44, 30.55], [-7.85, 1.53, 30.03], [-5.54, 0.2, 30.57], [-5.43, 3.08, 30.01]], "relaxed_positions_A": [[-5.34, 0.71, 7.08], [-2.74, 4.9, 7.08], [-1.96, 0.98, 6.83], [-4.56, 4.63, 6.84], [-5.2, 3.69, 8.4], [-2.6, 1.91, 8.4], [-1.97, 3.76, 8.45], [-4.57, 1.84, 8.45], [-5.21, 0.92, 10.08], [-2.61, 4.68, 10.09], [-1.98, 0.95, 10.05], [-4.58, 4.65, 10.05], [-5.2, 3.73, 11.67], [-2.6, 1.87, 11.67], [-1.97, 3.73, 11.67], [-4.57, 1.87, 11.67], [-5.2, 0.93, 13.29], [-2.6, 4.66, 13.29], [-1.97, 0.93, 13.29], [-4.57, 4.66, 13.29], [-5.2, 3.73, 14.91], [-2.6, 1.87, 14.91], [-1.97, 3.73, 14.91], [-4.57, 1.87, 14.91], [-5.2, 0.93, 16.52], [-2.6, 4.66, 16.52], [-1.97, 0.93, 16.52], [-4.57, 4.66, 16.52], [-5.2, 3.73, 18.14], [-2.6, 1.87, 18.14], [-1.97, 3.73, 18.14], [-4.57, 1.87, 18.14], [-5.2, 0.93, 19.75], [-2.6, 4.66, 19.75], [-1.97, 0.93, 19.75], [-4.57, 4.66, 19.75], [-5.2, 3.73, 21.37], [-2.6, 1.87, 21.37], [-1.97, 3.73, 21.37], [-4.57, 1.87, 21.37], [-5.21, 0.96, 22.98], [-2.56, 4.69, 22.99], [-1.98, 0.97, 23.02], [-4.54, 4.72, 22.9], [-5.21, 3.74, 24.39], [-2.61, 1.89, 24.68], [-1.96, 3.75, 24.6], [-4.59, 1.9, 24.59], [-5.22, 0.91, 26.22], [-2.53, 4.72, 26.25], [-1.99, 1.02, 26.35], [-4.48, 4.75, 25.96], [-5.39, 3.52, 27.02], [-2.71, 2.04, 27.97], [-1.88, 3.8, 27.8], [-4.6, 1.96, 27.71], [-0.14, 0.71, 7.08], [-7.94, 4.9, 7.08], [-7.16, 0.98, 6.83], [-9.76, 4.63, 6.84], [-0.0, 3.69, 8.4], [-7.8, 1.91, 8.4], [-7.17, 3.76, 8.45], [-9.77, 1.84, 8.45], [-0.01, 0.92, 10.08], [-7.81, 4.68, 10.09], [-7.19, 0.95, 10.05], [-9.79, 4.65, 10.05], [-10.4, 3.73, 11.67], [-7.8, 1.87, 11.67], [-7.18, 3.73, 11.67], [-9.78, 1.87, 11.67], [-10.4, 0.93, 13.29], [-7.8, 4.66, 13.29], [-7.18, 0.93, 13.29], [-9.78, 4.66, 13.29], [-10.4, 3.73, 14.91], [-7.8, 1.87, 14.91], [-7.18, 3.73, 14.91], [-9.78, 1.87, 14.91], [-10.4, 0.93, 16.52], [-7.8, 4.66, 16.52], [-7.18, 0.93, 16.52], [-9.78, 4.66, 16.52], [-10.4, 3.73, 18.14], [-7.8, 1.87, 18.14], [-7.18, 3.73, 18.14], [-9.78, 1.87, 18.14], [-10.4, 0.93, 19.75], [-7.8, 4.66, 19.75], [-7.18, 0.93, 19.75], [-9.78, 4.66, 19.75], [-10.4, 3.73, 21.37], [-7.8, 1.87, 21.37], [-7.18, 3.73, 21.37], [-9.78, 1.87, 21.37], [-0.0, 0.92, 22.97], [-7.8, 4.67, 22.99], [-7.19, 0.94, 23.02], [-9.77, 4.65, 22.98], [-10.4, 3.66, 24.54], [-7.79, 1.83, 24.69], [-7.17, 3.72, 24.61], [-9.77, 1.8, 24.61], [-0.03, 0.78, 26.16], [-7.84, 4.64, 26.29], [-7.2, 0.89, 26.32], [-9.79, 4.52, 26.22], [-0.13, 3.25, 27.5], [-7.86, 1.83, 28.01], [-7.1, 3.6, 27.75], [-9.76, 1.59, 27.79], [-3.76, 0.21, 49.17], [-1.24, 4.37, 48.78], [-1.26, 1.62, 48.76], [-3.63, 3.01, 48.65], [-2.0, 3.01, 48.14], [-3.82, 0.19, 46.73], [-0.31, 0.2, 46.66], [-1.89, 3.02, 46.45], [-3.76, 0.2, 45.04], [-9.78, 1.63, 44.47], [-9.72, 4.38, 44.46], [-2.14, 0.23, 44.52], [-2.03, 3.0, 43.91], [-0.26, 0.21, 42.27], [-2.91, 1.57, 41.71], [-2.97, 4.43, 41.72], [-0.15, 2.98, 41.66], [-3.73, 0.21, 41.11], [-0.35, 0.19, 39.71], [-2.01, 3.0, 39.56], [-8.88, 3.02, 39.42], [-0.29, 0.2, 38.01], [-1.11, 4.43, 37.41], [-1.05, 1.58, 37.4], [-9.07, 0.23, 37.47], [-3.76, 0.2, 36.85], [-2.0, 3.01, 35.22], [-9.88, 1.57, 34.67], [-9.84, 4.4, 34.67], [-1.86, 0.14, 34.6], [-0.24, 0.18, 34.08], [-2.07, 2.6, 32.58], [-3.69, 0.31, 32.5], [-0.15, 0.14, 32.4], [-1.93, 2.97, 30.93], [-2.63, 1.69, 30.0], [-2.75, 4.39, 30.59], [-0.31, 3.03, 30.45], [-0.24, 0.12, 29.84], [-8.96, 3.01, 49.17], [-6.44, 1.57, 48.78], [-6.46, 4.42, 48.76], [-8.83, 0.21, 48.65], [-7.21, 0.21, 48.14], [-9.02, 2.99, 46.73], [-5.51, 3.0, 46.66], [-7.1, 0.22, 46.45], [-8.96, 3.0, 45.04], [-4.58, 4.43, 44.47], [-4.52, 1.58, 44.46], [-7.34, 3.03, 44.52], [-7.23, 0.2, 43.91], [-5.46, 3.01, 42.27], [-8.11, 4.37, 41.71], [-8.17, 1.63, 41.72], [-5.35, 0.18, 41.66], [-8.93, 3.01, 41.11], [-5.55, 2.99, 39.71], [-7.21, 0.2, 39.56], [-3.67, 0.22, 39.42], [-5.49, 3.0, 38.01], [-6.31, 1.63, 37.41], [-6.25, 4.38, 37.4], [-3.87, 3.03, 37.47], [-8.97, 3.0, 36.85], [-7.2, 0.21, 35.22], [-4.64, 4.43, 34.69], [-4.66, 1.66, 34.76], [-7.07, 3.07, 34.64], [-5.44, 3.04, 34.16], [-7.39, 0.6, 32.61], [-8.94, 2.94, 32.48], [-5.32, 3.02, 32.48], [-7.18, 0.26, 30.97], [-7.97, 4.45, 30.55], [-7.85, 1.54, 30.04], [-5.54, 0.2, 30.57], [-5.42, 3.1, 30.02]], "largest_force_eV_per_A": 0.058}, "run_times": ["structure search with the learned potential PET-MAD and D3 (190 atoms): 375 s on 16 vCPUs (AMD EPYC).", "r²SCAN+rVV10 potentials and edges of a bulk crystal in our DFT code, 2 runs (4 to 13 atoms): 4 to 8 s each on 16 vCPUs (AMD EPYC).", "HSE06 band edges of a bulk crystal in our DFT code, 2 runs (4 to 13 atoms): 13 to 15 s each on 16 vCPUs (AMD EPYC, Intel Xeon).", "r²SCAN+rVV10 relaxation of a slab in our DFT code, 3 runs (78 to 190 atoms): 85 to 769 s each on 16 vCPUs (AMD EPYC, Intel Xeon).", "r²SCAN+rVV10 single point of a slab in our DFT code, 3 runs (78 to 190 atoms): 56 to 193 s each on 16 vCPUs (AMD EPYC, Intel Xeon)."]}